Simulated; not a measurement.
{"formula": "SrTiSi3O9", "space_group": "P-6c2", "property": "infrared spectrum", "method": {"name": "r²SCAN, from the harmonic vibrations at Γ and the Born charges", "program": "dft", "known_error": "In our tests of r²SCAN on 200 measured infrared and Raman lines of 41 crystals, half of the frequencies were within 1.6% and nine in ten within 7%, soft ones worst, but no intensity was compared with a measurement."}, "notes": ["By symmetry, the optical modes are 7A1′ + 12E″, seen in Raman spectra alone; 6A2″, seen in infrared spectra alone; 15E′, seen in both Raman and infrared spectra; and 5A1″ + 9A2′, seen in neither.", "Only a few kinds of bond are examined in naming a mode's motion, so it may also stretch others.", "The lines are at their harmonic, transverse frequencies. Stability away from Γ wasn't calculated. Intensities are areas, averaged over directions and for a mole of the formula as it's written. A relative one has the largest as 100, and is null where symmetry forbids the line. Brackets give the direction of the field that is absorbed. Only the main shares of the kinetic energy are given.", "The remaining notes are on the crystal's structure and ground state.", "In a wide-gap oxide of Ti, V, Nb, Ta, Mo or W, the gap in r²SCAN is typically 0 to 15% below the measured edge of absorption, by our tests."], "values": {"infrared_active_lines": 21, "strongest_line_cm-1": 918, "its_intensity_km_per_mol": 3782, "total_intensity_km_per_mol": 14262, "highest_polar_longitudinal_frequency_cm-1": 1120, "lines": [{"frequency_cm-1": 84, "symmetry": "A2″ (∥ c)", "relative_intensity": 1, "raman_active": false, "kinetic_energy": "Sr 74%"}, {"frequency_cm-1": 85, "symmetry": "A2′", "relative_intensity": null, "raman_active": false, "kinetic_energy": "Sr 92%"}, {"frequency_cm-1": 86, "symmetry": "E″", "relative_intensity": null, "raman_active": true, "kinetic_energy": "Sr 90%"}, {"frequency_cm-1": 117, "symmetry": "E′ (⊥ c)", "relative_intensity": 9, "raman_active": true, "kinetic_energy": "Sr 74%, O 16%"}, {"frequency_cm-1": 138, "symmetry": "E″", "relative_intensity": null, "raman_active": true, "kinetic_energy": "O 84%", "motion": "turns Si₃O₉ groups"}, {"frequency_cm-1": 150, "symmetry": "E″", "relative_intensity": null, "raman_active": true, "kinetic_energy": "O 94%"}, {"frequency_cm-1": 156, "symmetry": "E′ (⊥ c)", "relative_intensity": 1, "raman_active": true, "kinetic_energy": "O 61%, Si 38%", "motion": "shifts Si₃O₉ groups"}, {"frequency_cm-1": 183, "symmetry": "A2″ (∥ c)", "relative_intensity": 0, "raman_active": false, "kinetic_energy": "O 93%", "motion": "bends Si₃O₉ groups"}, {"frequency_cm-1": 194, "symmetry": "A1″", "relative_intensity": null, "raman_active": false, "kinetic_energy": "O 83%, Si 17%", "motion": "bends Si₃O₉ groups"}, {"frequency_cm-1": 200, "symmetry": "E″", "relative_intensity": null, "raman_active": true, "kinetic_energy": "O 80%", "motion": "bends Si₃O₉ groups"}, {"frequency_cm-1": 202, "symmetry": "A2′", "relative_intensity": null, "raman_active": false, "kinetic_energy": "O 58%, Si 29%", "motion": "turns Si₃O₉ groups"}, {"frequency_cm-1": 213, "symmetry": "E″", "relative_intensity": null, "raman_active": true, "kinetic_energy": "Ti 52%, O 34%"}, {"frequency_cm-1": 230, "symmetry": "E″", "relative_intensity": null, "raman_active": true, "kinetic_energy": "O 89%"}, {"frequency_cm-1": 267, "symmetry": "A1′", "relative_intensity": null, "raman_active": true, "kinetic_energy": "O 53%, Si 47%", "motion": "turns Si₃O₉ groups"}, {"frequency_cm-1": 270, "symmetry": "E′ (⊥ c)", "relative_intensity": 2, "raman_active": true, "kinetic_energy": "O 54%, Ti 27%, Si 18%", "motion": "bends Si₃O₉ groups"}, {"frequency_cm-1": 280, "symmetry": "A1″", "relative_intensity": null, "raman_active": false, "kinetic_energy": "O 83%, Si 17%", "motion": "shifts Si₃O₉ groups"}, {"frequency_cm-1": 300, "symmetry": "E′ (⊥ c)", "relative_intensity": 0, "raman_active": true, "kinetic_energy": "O 83%, Si 17%", "motion": "bends Si₃O₉ groups"}, {"frequency_cm-1": 304, "symmetry": "A2″ (∥ c)", "relative_intensity": 42, "raman_active": false, "kinetic_energy": "O 52%, Ti 47%"}, {"frequency_cm-1": 312, "symmetry": "A2′", "relative_intensity": null, "raman_active": false, "kinetic_energy": "O 76%, Si 20%", "motion": "bends Si₃O₉ groups"}, {"frequency_cm-1": 336, "symmetry": "A1′", "relative_intensity": null, "raman_active": true, "kinetic_energy": "O 79%, Si 21%", "motion": "bends Si₃O₉ groups"}, {"frequency_cm-1": 351, "symmetry": "E′ (⊥ c)", "relative_intensity": 9, "raman_active": true, "kinetic_energy": "O 50%, Ti 28%, Si 22%", "motion": "bends Si₃O₉ groups"}, {"frequency_cm-1": 353, "symmetry": "A2′", "relative_intensity": null, "raman_active": false, "kinetic_energy": "Ti 69%, O 18%"}, {"frequency_cm-1": 369, "symmetry": "E′ (⊥ c)", "relative_intensity": 26, "raman_active": true, "kinetic_energy": "O 85%", "motion": "bends Si₃O₉ groups"}, {"frequency_cm-1": 374, "symmetry": "A2″ (∥ c)", "relative_intensity": 0, "raman_active": false, "kinetic_energy": "O 85%", "motion": "bends Si₃O₉ groups"}, {"frequency_cm-1": 374, "symmetry": "E″", "relative_intensity": null, "raman_active": true, "kinetic_energy": "O 77%", "motion": "bends Si₃O₉ groups"}, {"frequency_cm-1": 391, "symmetry": "E′ (⊥ c)", "relative_intensity": 0, "raman_active": true, "kinetic_energy": "O 86%", "motion": "bends Si₃O₉ groups"}, {"frequency_cm-1": 397, "symmetry": "E″", "relative_intensity": null, "raman_active": true, "kinetic_energy": "O 95%", "motion": "bends Si₃O₉ groups"}, {"frequency_cm-1": 434, "symmetry": "A1″", "relative_intensity": null, "raman_active": false, "kinetic_energy": "O 97%", "motion": "bends Si₃O₉ groups"}, {"frequency_cm-1": 439, "symmetry": "E′ (⊥ c)", "relative_intensity": 24, "raman_active": true, "kinetic_energy": "O 74%, Si 25%", "motion": "bends Si₃O₉ groups"}, {"frequency_cm-1": 473, "symmetry": "E′ (⊥ c)", "relative_intensity": 13, "raman_active": true, "kinetic_energy": "O 58%, Ti 24%, Si 18%", "motion": "bends Si₃O₉ groups"}, {"frequency_cm-1": 496, "symmetry": "A2′", "relative_intensity": null, "raman_active": false, "kinetic_energy": "O 73%, Si 27%", "motion": "bends Si₃O₉ groups"}, {"frequency_cm-1": 504, "symmetry": "E″", "relative_intensity": null, "raman_active": true, "kinetic_energy": "O 70%, Si 30%", "motion": "bends Si₃O₉ groups"}, {"frequency_cm-1": 534, "symmetry": "E″", "relative_intensity": null, "raman_active": true, "kinetic_energy": "O 55%, Si 26%, Ti 19%", "motion": "bends Si₃O₉ groups"}, {"frequency_cm-1": 538, "symmetry": "A1′", "relative_intensity": null, "raman_active": true, "kinetic_energy": "O 84%, Si 16%", "motion": "bends Si₃O₉ groups"}, {"frequency_cm-1": 565, "symmetry": "A2″ (∥ c)", "relative_intensity": 2, "raman_active": false, "kinetic_energy": "O 65%, Si 20%", "motion": "bends Si₃O₉ groups"}, {"frequency_cm-1": 577, "symmetry": "A1′", "relative_intensity": null, "raman_active": true, "kinetic_energy": "O 87%", "motion": "bends Si₃O₉ groups"}, {"frequency_cm-1": 580, "symmetry": "A2′", "relative_intensity": null, "raman_active": false, "kinetic_energy": "O 90%", "motion": "bends Si₃O₉ groups"}, {"frequency_cm-1": 593, "symmetry": "A1″", "relative_intensity": null, "raman_active": false, "kinetic_energy": "O 74%, Si 26%", "motion": "bends Si₃O₉ groups"}, {"frequency_cm-1": 643, "symmetry": "A1′", "relative_intensity": null, "raman_active": true, "kinetic_energy": "Si 54%, O 46%", "motion": "stretches Si–O symmetrically"}, {"frequency_cm-1": 660, "symmetry": "A2′", "relative_intensity": null, "raman_active": false, "kinetic_energy": "Si 51%, O 35%", "motion": "stretches Si–O symmetrically"}, {"frequency_cm-1": 760, "symmetry": "E′ (⊥ c)", "relative_intensity": 22, "raman_active": true, "kinetic_energy": "Si 55%, O 45%", "motion": "stretches Si–O"}, {"frequency_cm-1": 765, "symmetry": "E′ (⊥ c)", "relative_intensity": 25, "raman_active": true, "kinetic_energy": "Si 56%, O 43%", "motion": "stretches Si–O"}, {"frequency_cm-1": 911, "symmetry": "E′ (⊥ c)", "relative_intensity": 44, "raman_active": true, "kinetic_energy": "O 67%, Si 33%", "motion": "stretches Si–O symmetrically"}, {"frequency_cm-1": 918, "symmetry": "A2″ (∥ c)", "relative_intensity": 100, "raman_active": false, "kinetic_energy": "O 52%, Si 47%", "motion": "stretches Si–O antisymmetrically"}, {"frequency_cm-1": 932, "symmetry": "E′ (⊥ c)", "relative_intensity": 9, "raman_active": true, "kinetic_energy": "O 70%, Si 29%", "motion": "stretches Si–O symmetrically"}, {"frequency_cm-1": 937, "symmetry": "E″", "relative_intensity": null, "raman_active": true, "kinetic_energy": "O 58%, Si 42%", "motion": "stretches Si–O antisymmetrically"}, {"frequency_cm-1": 957, "symmetry": "E″", "relative_intensity": null, "raman_active": true, "kinetic_energy": "O 62%, Si 38%", "motion": "stretches Si–O antisymmetrically"}, {"frequency_cm-1": 986, "symmetry": "A2′", "relative_intensity": null, "raman_active": false, "kinetic_energy": "O 72%, Si 28%", "motion": "stretches Si–O"}, {"frequency_cm-1": 999, "symmetry": "A1′", "relative_intensity": null, "raman_active": true, "kinetic_energy": "O 77%, Si 23%", "motion": "stretches Si–O antisymmetrically"}, {"frequency_cm-1": 1018, "symmetry": "A2′", "relative_intensity": null, "raman_active": false, "kinetic_energy": "O 75%, Si 25%", "motion": "stretches Si–O antisymmetrically"}, {"frequency_cm-1": 1044, "symmetry": "E′ (⊥ c)", "relative_intensity": 19, "raman_active": true, "kinetic_energy": "O 85%, Si 15%", "motion": "stretches Si–O"}, {"frequency_cm-1": 1048, "symmetry": "E′ (⊥ c)", "relative_intensity": 29, "raman_active": true, "kinetic_energy": "O 84%", "motion": "stretches Si–O"}, {"frequency_cm-1": 1049, "symmetry": "A1′", "relative_intensity": null, "raman_active": true, "kinetic_energy": "O 75%, Si 25%", "motion": "stretches Si–O"}, {"frequency_cm-1": 1130, "symmetry": "A1″", "relative_intensity": null, "raman_active": false, "kinetic_energy": "O 62%, Si 38%", "motion": "stretches Si–O antisymmetrically"}]}, "structure": {"cell": {"a": 6.515, "c": 9.82}, "sites": [["Sr", "2a", 0, 0, 0], ["Ti", "2c", "1/3", "2/3", 0], ["Si", "6k", 0.4383, 0.0429, 0.25], ["O", "6k", 0.4104, 0.2791, 0.25], ["O", "12l", 0.0978, 0.4086, 0.1124]], "relaxed_in": "r²SCAN", "starting_structure": "a guess, made by putting other elements into a known structure and scaling its cell"}, "ground_state": {"method": "r²SCAN", "program": "dft", "energy_above_hull_meV_per_atom": 8, "magnetic_order": "none"}, "notes_on_the_results": {"notes": ["The Born charges, as means over directions and each element's atoms, are 2.59 for Sr, 5.07 for Ti, 3.55 for Si and −2.04 for O. A line's dipole needn't follow from the mean Born charges, since their principal values run from 2.79 to 4.04 for Si and from −3.54 to −1.17 for O."]}, "run_times": {"this_property": ["r²SCAN DFPT Γ-point phonons, permittivity and Born charges with their ground state (28 atoms, 48 k-points, further k-points of its own for the field's response): 87 s on 16 vCPUs (Intel Xeon)."]}}